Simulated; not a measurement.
{"material": "amorphous Si₈₀Sc₂₀ oxide", "family": "silicate, aluminate and oxynitride glasses", "design": {"Al": 0, "Mg": 0, "Sr": 0, "La": 0, "Y": 0, "Sc": 20, "Ta": 0, "Ti": 0, "nitrogen": 0}, "nominal_atomic_percent": {"Si": 27.59, "Sc": 6.9, "O": 65.52}, "method": "One small cell of this glass, which a learned potential quenched from the melt. r²SCAN in the DFT code relaxed the atoms without spin, in a cell whose volume the potential had set, and HSE06 was run on the result. A gap lies between a cell's highest filled and lowest empty levels at Γ, so tail and defect states count. The formation energy is from the elements' crystals and O₂ and N₂ molecules, with no correction. The quench is many orders of magnitude faster than any real melt's, and the glass has no hydrogen or pores, so a deposited film may be denser or lighter. This composition may crystallise or unmix when it is really melted.", "check_against_measurements": "None of these values has been checked against measurements.", "atoms_in_the_cell": {"O": 53, "Sc": 6, "Si": 22}, "shows_crystalline_order": false, "formation_energy_ev_per_atom": -3.077, "r2scan_gap_ev": 4.749, "hse06_gap_ev": 6.155, "relaxation": {"converged": true, "steps": 8, "energy_change_ev": -0.116, "largest_force_left_ev_per_angstrom": 0.051}, "structure_from_the_learned_potential": {"cubic_cell_side_angstrom": 10.619, "positions_angstrom": {"O": [[7.336, 4.03, 9.052], [9.215, 0.696, 8.327], [3.709, 2.559, 4.696], [8.991, 8.093, 5.266], [2.227, 4.248, 3.372], [2.64, 6.346, 1.759], [3.738, 7.767, 10.389], [10.439, 9.537, 6.897], [3.04, 8.988, 2.022], [8.911, 8.293, 2.419], [8.739, 5.72, 10.418], [4.216, 0.127, 3.713], [3.123, 0.397, 6.127], [1.892, 3.755, 8.237], [10.586, 5.777, 8.505], [5.995, 1.904, 1.789], [7.4, 2.253, 7.256], [6.075, 7.344, 6.359], [3.516, 9.312, 8.202], [7.03, 4.204, 1.117], [7.828, 0.099, 1.998], [9.684, 8.016, 9.6], [4.148, 5.154, 4.999], [7.08, 6.043, 3.957], [5.349, 10.037, 1.456], [0.813, 9.941, 9.288], [8.593, 0.241, 5.65], [8.049, 6.681, 8.077], [5.387, 0.364, 7.473], [6.786, 0.624, 10.203], [0.814, 1.379, 7.615], [4.793, 4.051, 2.663], [5.091, 8.282, 3.459], [10.171, 3.75, 6.847], [10.381, 2.321, 4.634], [1.196, 8.019, 0.445], [7.082, 3.414, 3.717], [0.37, 5.903, 3.259], [9.325, 3.219, 0.134], [7.101, 4.528, 6.22], [0.926, 4.426, 1.051], [0.238, 2.133, 2.05], [1.527, 5.208, 6.272], [3.689, 6.651, 7.997], [3.153, 1.331, 8.604], [10.093, 10.567, 3.289], [5.826, 8.06, 8.841], [10.007, 9.969, 0.763], [1.111, 2.24, 10.171], [1.807, 0.958, 3.872], [5.084, 3.844, 7.666], [9.136, 4.897, 4.604], [7.769, 9.148, 7.384]], "Sc": [[7.131, 0.452, 8.306], [3.587, 4.98, 7.075], [5.393, 6.843, 4.649], [0.368, 4.296, 4.806], [9.112, 6.902, 3.74], [9.293, 1.901, 6.505]], "Si": [[0.291, 1.312, 3.457], [4.171, 7.95, 8.826], [3.771, 3.982, 3.918], [8.95, 9.396, 6.172], [3.224, 0.979, 4.628], [2.694, 7.796, 0.988], [9.269, 6.544, 9.135], [8.07, 4.241, 10.481], [0.017, 10.616, 8.082], [1.788, 2.153, 8.712], [0.22, 2.992, 0.691], [0.646, 4.674, 7.552], [7.552, 4.649, 4.678], [6.904, 7.755, 7.651], [0.107, 8.961, 10.38], [6.511, 0.498, 1.148], [1.513, 5.318, 2.277], [6.258, 3.389, 2.294], [9.166, 9.844, 2.151], [6.674, 3.676, 7.58], [4.446, 9.515, 2.679], [3.82, 0.184, 7.6]]}}, "structure_relaxed_by_dft": {"cubic_cell_side_angstrom": 10.619, "positions_angstrom": {"O": [[7.338, 4.005, 9.076], [9.232, 0.753, 8.214], [3.735, 2.593, 4.699], [9.004, 8.057, 5.275], [2.266, 4.279, 3.351], [2.611, 6.396, 1.753], [3.675, 7.78, 10.343], [10.447, 9.52, 6.874], [3.028, 9.032, 1.975], [8.939, 8.28, 2.41], [8.736, 5.708, 10.44], [4.186, 0.161, 3.675], [3.211, 0.439, 6.143], [1.885, 3.739, 8.221], [10.523, 5.696, 8.489], [6.005, 1.893, 1.89], [7.313, 2.224, 7.262], [6.083, 7.372, 6.346], [3.472, 9.324, 8.177], [7.092, 4.156, 1.16], [7.826, 0.093, 2.113], [9.668, 7.991, 9.565], [4.155, 5.178, 5.02], [7.082, 6.047, 3.973], [5.376, 10.025, 1.463], [0.768, 9.945, 9.281], [8.584, 0.194, 5.579], [7.998, 6.662, 8.099], [5.43, 0.307, 7.582], [6.873, 0.668, 10.293], [0.922, 1.322, 7.597], [4.862, 4.087, 2.708], [5.006, 8.292, 3.48], [10.175, 3.653, 6.819], [10.28, 2.324, 4.554], [1.134, 8.046, 0.476], [7.146, 3.429, 3.768], [0.331, 5.834, 3.204], [9.362, 3.213, 0.123], [7.118, 4.524, 6.26], [0.982, 4.415, 1.008], [0.276, 2.128, 2.028], [1.487, 5.186, 6.26], [3.682, 6.667, 7.955], [3.234, 1.37, 8.635], [10.171, 10.522, 3.237], [5.794, 8.097, 8.812], [9.894, 9.976, 0.699], [1.127, 2.21, 10.152], [1.786, 1.021, 3.951], [5.07, 3.88, 7.684], [9.149, 4.956, 4.682], [7.796, 9.146, 7.401]], "Sc": [[7.161, 0.438, 8.396], [3.568, 4.978, 7.084], [5.395, 6.867, 4.652], [0.338, 4.267, 4.771], [9.11, 6.914, 3.733], [9.132, 1.89, 6.395]], "Si": [[0.288, 1.312, 3.437], [4.146, 7.97, 8.794], [3.799, 4.014, 3.928], [8.959, 9.373, 6.166], [3.239, 1.018, 4.641], [2.655, 7.836, 0.963], [9.24, 6.51, 9.127], [8.091, 4.218, 10.495], [0.034, 0.008, 8.03], [1.826, 2.136, 8.697], [0.259, 2.985, 0.668], [0.612, 4.618, 7.521], [7.568, 4.681, 4.727], [6.893, 7.775, 7.648], [0.057, 8.969, 10.357], [6.539, 0.505, 1.222], [1.522, 5.316, 2.247], [6.308, 3.382, 2.355], [9.169, 9.835, 2.148], [6.655, 3.669, 7.606], [4.422, 9.533, 2.666], [3.864, 0.197, 7.631]]}}, "run_times": ["a learned potential's quench at 7 K/ps in LAMMPS, 4 melts to a run, 4 runs (400 to 403 atoms): 4,394 to 4,517 s each on 4 vCPUs (AMD EPYC).", "a learned potential's quench of 6 small cells in LAMMPS (81 atoms): 215 s on 4 vCPUs (AMD EPYC).", "r²SCAN relaxation, 6 runs (79 to 81 atoms): 36 to 144 s each on 16 vCPUs (AMD EPYC, Intel Xeon).", "r²SCAN single point, 6 runs (79 to 81 atoms): 6 to 30 s each on 16 vCPUs (AMD EPYC, Intel Xeon).", "HSE06 single point, 6 runs (79 to 81 atoms): 28 to 114 s each on 16 vCPUs (AMD EPYC, Intel Xeon)."]}